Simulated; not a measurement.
{"series": "Reactions of Cu(P(CH3)3)(acac) in the gas: exchange at Cu–acac", "what_changes": "the other molecule", "about": "These values are gathered from the members' own records, and the series may have further members that aren't given here. A pair of members is compared in the methods that have both. The methods disagree on it if two put it in opposite orders, each by more than any stated margin, and it's otherwise too close to tell if one is within that margin. Signs are counted likewise. A percentage is null where the mean size is within the margin. Agreement between methods doesn't show that they're right.", "quantities": [{"quantity": "the reaction's enthalpy at 298 K, in kJ/mol", "methods_and_checks": ["Single points in def2-TZVPD in PySCF, on ωB97X-D3(BJ) structures (or in a few cases ωB97X-V's) that the learned potential OrbMol-v2 proposed, with harmonic thermal terms. Each is one reaction of free molecules in the gas, which was listed by rule, and the pair may react faster in another way. Against measurements on small molecules, ωB97M-V missed three of our five marks. Its reaction enthalpies are off by 7 kJ/mol on average (8%) in 27 cases with no transition metal, which passed, and by 20 (24%) in 14 with one, which missed. Its 16 rates of abstraction are off threefold on average, which passed. Its 12 other rates are off twentyfold, and their changes between like cases by 106%, which missed. The worst are its only two of transition metals: Ti(NMe2)4 with NH3 is ten million times too slow, for no known reason, and Fe(CO)4 with H2, which changes spin, 20,000 times too fast. Its 20 activation energies are off by 7 kJ/mol (42%), which missed. In that order CCSD(T), which lacks that Ti case, is off by 6%, 16%, elevenfold, eightfold and 21%. Four more cases have no calculated rate. Nearly all the rates are of silanes and germanes, and none is of Mo, W, Ru, Rh or Ir, nor of an exchange between centres, a silylation, an addition to an oxo or a transfer of O."], "members": [{"member": "Cu(P(CH3)3)(acac) + Al(CH3)3 → Cu(P(CH3)3)(CH3) + Al(acac)(CH3)2 (acac is acetylacetonate, C5H7O2)", "note": "Its own record has doubts.", "ωB97M-V": -114.2, "PW6B95-D3(BJ)": -115.8, "PBE0-D3(BJ)": -112.1, "r²SCAN-D4": -111.5}, {"member": "Cu(P(CH3)3)(acac) + AlCl3 → Cu(P(CH3)3)Cl + Al(acac)Cl2 (acac is acetylacetonate, C5H7O2)", "note": "Its own record has doubts.", "ωB97M-V": -184.0, "PW6B95-D3(BJ)": -185.7, "PBE0-D3(BJ)": -183.8, "r²SCAN-D4": -176.6}, {"member": "Cu(P(CH3)3)(acac) + AlH3 → CuH(P(CH3)3) + AlH2(acac) (acac is acetylacetonate, C5H7O2)", "note": "Its own record has doubts.", "ωB97M-V": -138.4, "PW6B95-D3(BJ)": -140.0, "PBE0-D3(BJ)": -137.0, "r²SCAN-D4": -134.6}, {"member": "Cu(P(CH3)3)(acac) + BH3 → CuH(P(CH3)3) + BH2OC(CH3)(CHC(CH3)(O)) (acac is acetylacetonate, C5H7O2)", "ωB97M-V": -56.9, "PW6B95-D3(BJ)": -61.7, "PBE0-D3(BJ)": -62.3, "r²SCAN-D4": -49.9}, {"member": "Cu(P(CH3)3)(acac) + CH3OH → Cu(P(CH3)3)(CH3O) + Hacac (acac is acetylacetonate, C5H7O2)", "ωB97M-V": 83.2, "PW6B95-D3(BJ)": 83.1, "PBE0-D3(BJ)": 78.7, "r²SCAN-D4": 79.9}, {"member": "Cu(P(CH3)3)(acac) + HCOOH → Cu(P(CH3)3)(HCOO) + Hacac (acac is acetylacetonate, C5H7O2)", "ωB97M-V": 7.1, "PW6B95-D3(BJ)": 5.6, "PBE0-D3(BJ)": 5.7, "r²SCAN-D4": 11.8}, {"member": "Cu(P(CH3)3)(acac) + HCl → Cu(P(CH3)3)Cl + Hacac (acac is acetylacetonate, C5H7O2)", "note": "Its own record has doubts.", "ωB97M-V": -47.9, "PW6B95-D3(BJ)": -49.4, "PBE0-D3(BJ)": -54.1, "r²SCAN-D4": -41.2}, {"member": "Cu(P(CH3)3)(acac) + HI → Cu(P(CH3)3)I + Hacac (acac is acetylacetonate, C5H7O2)", "ωB97M-V": -75.1, "PW6B95-D3(BJ)": -78.2, "PBE0-D3(BJ)": -84.1, "r²SCAN-D4": -64.2}, {"member": "Cu(P(CH3)3)(acac) + N2H4 → Cu(P(CH3)3)(NH2NH) + Hacac (acac is acetylacetonate, C5H7O2)", "ωB97M-V": 116.6, "PW6B95-D3(BJ)": 118.4, "PBE0-D3(BJ)": 112.1, "r²SCAN-D4": 115.1}, {"member": "Cu(P(CH3)3)(acac) + Si2H6 → Cu(P(CH3)3)(SiH3) + SiH3OC(CH3)(CHC(CH3)(O)) (acac is acetylacetonate, C5H7O2)", "ωB97M-V": 35.8, "PW6B95-D3(BJ)": 38.7, "PBE0-D3(BJ)": 47.7, "r²SCAN-D4": 60.2}, {"member": "Cu(P(CH3)3)(acac) + Si2H6 → CuH(P(CH3)3) + CH3C(O)CHC(CH3)OSiH2SiH3 (acac is acetylacetonate, C5H7O2)", "ωB97M-V": 82.7, "PW6B95-D3(BJ)": 85.5, "PBE0-D3(BJ)": 91.2, "r²SCAN-D4": 102.4}, {"member": "Cu(P(CH3)3)(acac) + SiH2Cl2 → Cu(P(CH3)3)Cl + SiH2ClOC(CH3)(CHC(CH3)(O)) (acac is acetylacetonate, C5H7O2)", "note": "Its own record has doubts.", "ωB97M-V": -34.4, "PW6B95-D3(BJ)": -35.9, "PBE0-D3(BJ)": -31.8, "r²SCAN-D4": -21.8}, {"member": "Cu(P(CH3)3)(acac) + SiH3N(CH3)2 → Cu(N(CH3)2)(P(CH3)3) + SiH3OC(CH3)(CHC(CH3)(O)) (acac is acetylacetonate, C5H7O2)", "ωB97M-V": 119.8, "PW6B95-D3(BJ)": 118.2, "PBE0-D3(BJ)": 120.6, "r²SCAN-D4": 121.8}, {"member": "Cu(P(CH3)3)(acac) + SiH4 → Cu(P(CH3)3)(SiH3) + Hacac (acac is acetylacetonate, C5H7O2)", "ωB97M-V": 84.5, "PW6B95-D3(BJ)": 80.3, "PBE0-D3(BJ)": 70.6, "r²SCAN-D4": 92.0}, {"member": "Cu(P(CH3)3)(acac) + Zn(C2H5)2 → Cu(P(CH3)3)(C2H5) + Zn(C2H5)(acac) (acac is acetylacetonate, C5H7O2)", "note": "Its own record has doubts.", "ωB97M-V": 7.2, "PW6B95-D3(BJ)": 6.8, "PBE0-D3(BJ)": 7.5, "r²SCAN-D4": 10.3}], "agreement": {"margin": 4.0, "all methods": {"on_each_member's_sign": {"agree": 15, "disagree": 0}, "on_each_pair's_order": {"agree": 100, "disagree": 1, "too_close_to_tell": 4}}, "PW6B95-D3(BJ) against ωB97M-V": {"on_each_member's_sign": {"agree": 15, "disagree": 0}, "on_each_pair's_order": {"agree": 100, "disagree": 0, "too_close_to_tell": 5}, "mean_difference": -1.07, "mean_absolute_difference_as_percent_of_the_mean_size": 2.6, "mean_absolute_difference_in_changes_between_members_as_percent_of_their_mean_size": 2.2}, "PBE0-D3(BJ) against ωB97M-V": {"on_each_member's_sign": {"agree": 15, "disagree": 0}, "on_each_pair's_order": {"agree": 100, "disagree": 0, "too_close_to_tell": 5}, "mean_difference": -1.14, "mean_absolute_difference_as_percent_of_the_mean_size": 6.1, "mean_absolute_difference_in_changes_between_members_as_percent_of_their_mean_size": 6.6}, "r²SCAN-D4 against ωB97M-V": {"on_each_member's_sign": {"agree": 15, "disagree": 0}, "on_each_pair's_order": {"agree": 100, "disagree": 0, "too_close_to_tell": 5}, "mean_difference": 7.18, "mean_absolute_difference_as_percent_of_the_mean_size": 9.9, "mean_absolute_difference_in_changes_between_members_as_percent_of_their_mean_size": 7.3}}}, {"quantity": "the enthalpy of the fastest path's highest saddle over the free reactants at 298 K, in kJ/mol", "methods_and_checks": ["Single points in def2-TZVPD in PySCF, on ωB97X-D3(BJ) structures (or in a few cases ωB97X-V's) that the learned potential OrbMol-v2 proposed, with harmonic thermal terms. Each is one reaction of free molecules in the gas, which was listed by rule, and the pair may react faster in another way. Against measurements on small molecules, ωB97M-V missed three of our five marks. Its reaction enthalpies are off by 7 kJ/mol on average (8%) in 27 cases with no transition metal, which passed, and by 20 (24%) in 14 with one, which missed. Its 16 rates of abstraction are off threefold on average, which passed. Its 12 other rates are off twentyfold, and their changes between like cases by 106%, which missed. The worst are its only two of transition metals: Ti(NMe2)4 with NH3 is ten million times too slow, for no known reason, and Fe(CO)4 with H2, which changes spin, 20,000 times too fast. Its 20 activation energies are off by 7 kJ/mol (42%), which missed. In that order CCSD(T), which lacks that Ti case, is off by 6%, 16%, elevenfold, eightfold and 21%. Four more cases have no calculated rate. Nearly all the rates are of silanes and germanes, and none is of Mo, W, Ru, Rh or Ir, nor of an exchange between centres, a silylation, an addition to an oxo or a transfer of O."], "members": [{"member": "Cu(P(CH3)3)(acac) + Al(CH3)3 → Cu(P(CH3)3)(CH3) + Al(acac)(CH3)2 (acac is acetylacetonate, C5H7O2)", "note": "Its own record has doubts.", "ωB97M-V": -38.4, "PW6B95-D3(BJ)": -43.1, "PBE0-D3(BJ)": -35.8, "r²SCAN-D4": -31.7}, {"member": "Cu(P(CH3)3)(acac) + AlCl3 → Cu(P(CH3)3)Cl + Al(acac)Cl2 (acac is acetylacetonate, C5H7O2)", "note": "Its own record has doubts.", "ωB97M-V": -170.4, "PW6B95-D3(BJ)": -176.1, "PBE0-D3(BJ)": -167.6, "r²SCAN-D4": -160.9}, {"member": "Cu(P(CH3)3)(acac) + AlH3 → CuH(P(CH3)3) + AlH2(acac) (acac is acetylacetonate, C5H7O2)", "note": "Its own record has doubts.", "ωB97M-V": -159.9, "PW6B95-D3(BJ)": -168.4, "PBE0-D3(BJ)": -165.7, "r²SCAN-D4": -167.8}, {"member": "Cu(P(CH3)3)(acac) + BH3 → CuH(P(CH3)3) + BH2OC(CH3)(CHC(CH3)(O)) (acac is acetylacetonate, C5H7O2)", "ωB97M-V": 8.3, "PW6B95-D3(BJ)": 8.3, "PBE0-D3(BJ)": 12.4, "r²SCAN-D4": 18.5}, {"member": "Cu(P(CH3)3)(acac) + HCl → Cu(P(CH3)3)Cl + Hacac (acac is acetylacetonate, C5H7O2)", "note": "Its own record has doubts.", "ωB97M-V": -36.5, "PW6B95-D3(BJ)": -35.2, "PBE0-D3(BJ)": -39.3, "r²SCAN-D4": -30.0}, {"member": "Cu(P(CH3)3)(acac) + Si2H6 → Cu(P(CH3)3)(SiH3) + SiH3OC(CH3)(CHC(CH3)(O)) (acac is acetylacetonate, C5H7O2)", "ωB97M-V": 60.0, "PW6B95-D3(BJ)": 55.2, "PBE0-D3(BJ)": 62.5, "r²SCAN-D4": 61.2}, {"member": "Cu(P(CH3)3)(acac) + SiH2Cl2 → Cu(P(CH3)3)Cl + SiH2ClOC(CH3)(CHC(CH3)(O)) (acac is acetylacetonate, C5H7O2)", "note": "Its own record has doubts.", "ωB97M-V": 2.8, "PW6B95-D3(BJ)": -2.7, "PBE0-D3(BJ)": 4.5, "r²SCAN-D4": 13.8}, {"member": "Cu(P(CH3)3)(acac) + SiH3N(CH3)2 → Cu(N(CH3)2)(P(CH3)3) + SiH3OC(CH3)(CHC(CH3)(O)) (acac is acetylacetonate, C5H7O2)", "ωB97M-V": 18.4, "PW6B95-D3(BJ)": 19.8, "PBE0-D3(BJ)": 20.8, "r²SCAN-D4": 20.8}, {"member": "Cu(P(CH3)3)(acac) + SiH4 → Cu(P(CH3)3)(SiH3) + Hacac (acac is acetylacetonate, C5H7O2)", "ωB97M-V": 115.2, "PW6B95-D3(BJ)": 109.2, "PBE0-D3(BJ)": 89.9, "r²SCAN-D4": 89.7}], "agreement": {"margin": 4.0, "all methods": {"on_each_member's_sign": {"agree": 8, "disagree": 0, "too_close_to_tell": 1}, "on_each_pair's_order": {"agree": 33, "disagree": 1, "too_close_to_tell": 2}}, "PW6B95-D3(BJ) against ωB97M-V": {"on_each_member's_sign": {"agree": 8, "disagree": 0, "too_close_to_tell": 1}, "on_each_pair's_order": {"agree": 35, "disagree": 0, "too_close_to_tell": 1}, "mean_difference": -3.61, "mean_absolute_difference_as_percent_of_the_mean_size": 6.2, "mean_absolute_difference_in_changes_between_members_as_percent_of_their_mean_size": 3.8}, "PBE0-D3(BJ) against ωB97M-V": {"on_each_member's_sign": {"agree": 8, "disagree": 0, "too_close_to_tell": 1}, "on_each_pair's_order": {"agree": 34, "disagree": 0, "too_close_to_tell": 2}, "mean_difference": -1.98, "mean_absolute_difference_as_percent_of_the_mean_size": 8.2, "mean_absolute_difference_in_changes_between_members_as_percent_of_their_mean_size": 7.9}, "r²SCAN-D4 against ωB97M-V": {"on_each_member's_sign": {"agree": 8, "disagree": 0, "too_close_to_tell": 1}, "on_each_pair's_order": {"agree": 33, "disagree": 1, "too_close_to_tell": 2}, "mean_difference": 1.57, "mean_absolute_difference_as_percent_of_the_mean_size": 13.3, "mean_absolute_difference_in_changes_between_members_as_percent_of_their_mean_size": 11.3}}}]}